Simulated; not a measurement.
{"property": "nucleation of a metal on a surface: a small cluster, flat against heaped", "metal": "Rh", "atoms": 5, "substrate": "monolayer MoTe₂", "series": ["Rh clusters on monolayer MoTe₂, by the number of atoms", "Clusters of 5 atoms on monolayer MoTe₂, by the metal", "Clusters of 5 Rh atoms, by the substrate"], "slab": "It's one free-standing layer. Its cell has 48 atoms.", "method": "Plane-wave PAW DFT, with a dipole correction, a 2×2 k-mesh and 0.03 eV of Gaussian smearing, from which the energies are extrapolated to none. r²SCAN+rVV10 (cutoff 450 eV) chose the structures. PBEsol (420 eV) and rev-vdW-DF2 (420 eV) relaxed those again wherever they give a value, with no wider search. Each of these has its own lattice constant. In the DFT code each final energy had a search for lower electronic states with collinear spins, which doesn't try every magnetic order. There is no spin–orbit, zero-point or thermal term, and no vibrations were calculated. The free atom is in each method's lowest state, which needn't be the real atom's.", "search": "The learned potentials PET-MAD-S v1.6.0 and PET-OMat-S v1.0.0 (with D3) and a third one relaxed 490 random, grown and altered starts, and any that split or came within 4.3 Å of its periodic image was dropped. r²SCAN+rVV10 at 450 eV on a 1×1 k-mesh shifted off Γ began to relax 23 of their low structures, and went on with 8, of which 3 had the full settings. A potential also chose some of the relaxations' steps, but every structure here ends on DFT's own forces (at most 0.06 eV/Å, or 0.08 in the other relaxed methods).", "definitions": "A cluster is heaped if an atom sits on top of others, or stands over 1.2 Å above one and clearly further from the slab, so an upright one counts. Any other is called flat, and can be tilted, puckered or even three-dimensional. Either may be a saddle. One under which a bond of the slab has parted counts apart, as reacted. Reactions, alloying and defects weren't searched for. But for their difference, the energies are of the lower of flat and heaped, and a positive binding is a gain.", "known_errors": "This method missed our own marks against measurements. In r²SCAN+rVV10, dimers' binding on metals had a median error of 47% (0.09 eV; always guessing the measured median gives 34%), too strong in 6 of 14, with the right sign in 10 of 11 changes over 0.1 eV. Lone atoms' binding, nearly all on metals, had a median error of 26% (0.53 eV; always guessing the measured median gives 15%), too strong in 21 of 26, with the right sign in 48 of 62 changes over 0.1 eV. Whether the flat cluster of six is the lower gave the observed wetting in 50 of 59 pairs, and wrongly said 'wets' in 9 and 'does not wet' in 0, while guessing that metals alone are wetted gets 50. No nitride, silica or passivated face was among these. A search of twice the effort from another seed, on 25 random pairs of this sort, ended over 0.1 eV lower for 8 of 129 structures and as much higher for 1 (by at most 1.2 eV, or 11% of that one's binding against free atoms). It found 6 forms that the first hadn't, and missed 3. With a denser mesh (and a metal one layer thicker) or a wider sheet, the binding per atom of 12 clusters of four against free atoms moved by at most 0.09 eV (2%). Heaped less flat moved by at most 0.11 eV (10% of its mean size), but for one case whose new search missed the lowest heap, by 2.0 eV.", "doubts": ["Some of these results are doubtful; see the notes after them."], "note": "Its flat form's atoms differ in height by 0.9 Å, so that form isn't a level layer.", "energies_eV": {"heaped less flat, for the whole cluster (positive if flat is lower)": {"r²SCAN+rVV10": -0.66, "PBEsol": -0.55, "rev-vdW-DF2": -0.58}, "binding per atom, against lone adatoms": {"r²SCAN+rVV10": 0.69, "PBEsol": 0.67, "rev-vdW-DF2": 0.7}, "binding of the last atom, against a lone adatom": {"r²SCAN+rVV10": 0.9, "PBEsol": 0.76, "rev-vdW-DF2": 0.82}, "energy per atom over the bulk metal": {"r²SCAN+rVV10": 2.04, "PBEsol": 2.08, "rev-vdW-DF2": 2.04}, "binding per atom, against free atoms": {"r²SCAN+rVV10": 3.75, "PBEsol": 4.6, "rev-vdW-DF2": 4.07}, "binding against two clusters, of 3 and 2 atoms": {"r²SCAN+rVV10": 0.82, "PBEsol": 0.71, "rev-vdW-DF2": 0.68}}, "agreement_on_the_sign": {"heaped less flat, for the whole cluster (positive if flat is lower)": "all 3 methods agree", "binding per atom, against lone adatoms": "all 3 methods agree"}, "structures_in_r²SCAN+rVV10": {"surface_cell_ang": [[14.16, 0.0], [7.08, 12.26]], "flat": {"shape": "planar", "raised_atoms": 0, "distances_between_neighbours_ang": [2.4, 2.48, 2.52, 2.52, 3.11], "each_atom's_nearest_in_the_slab_ang": ["Te 2.47, Te 2.52, Te 2.55", "Te 2.44, Te 2.56, Te 2.59", "Te 2.74, Te 2.79", "Te 2.72, Te 2.98", "Te 2.48, Te 2.50, Te 2.54"], "heights_over_the_clean_slab's_highest_atom_but_H_ang": [1.3, 1.28, 1.99, 2.14, 1.29], "largest_move_of_a_slab_atom_but_H_ang": 0.29, "bader_charge_e": -0.87, "atoms'_Hirshfeld_moments_muB": [0.2, 0.3, 0.9, 1.3, 0.1], "moment_of_the_cell_muB": 3.0, "highest_filled_and_lowest_empty_level_on_the_mesh_from_the_vacuum_eV": [-4.6, -4.39], "binding_within_the_cluster_lifted_off_and_frozen_eV": 9.63, "binding_of_that_frozen_cluster_to_the_slab_eV": 8.46, "distance_to_its_periodic_image_ang": 9.5, "atoms_from_its_middle_ang": ["Rh -1.86 0.09 -0.30", "Rh -0.14 2.67 -0.32", "Rh 0.35 -0.78 0.39", "Rh 1.71 1.19 0.54", "Rh -0.05 -3.17 -0.31"], "nearest_slab_atoms_ang": ["Te -0.04 0.76 -1.83", "Te 1.81 -2.14 -1.57", "Te -2.11 -2.22 -1.36", "Te -3.86 0.96 -1.57", "Te -0.16 -5.35 -1.60", "Te 1.68 3.99 -1.53", "Te -2.01 3.96 -1.57", "Te 3.38 0.89 -1.58", "Mo -0.15 -3.17 -3.29", "Mo -2.05 -0.18 -3.34", "Mo -0.17 2.98 -3.39"]}, "heaped": {"shape": "three-dimensional", "raised_atoms": 1, "distances_between_neighbours_ang": [2.44, 2.59, 2.59, 2.59, 2.63, 2.63, 2.95, 2.95], "each_atom's_nearest_in_the_slab_ang": ["Te 2.49, Te 2.52, Te 2.55", "Te 2.44, Te 2.68, Te 2.68", "Te 2.49, Te 2.52, Te 2.55", "Te 2.81, Te 2.81", "Te 3.57"], "heights_over_the_clean_slab's_highest_atom_but_H_ang": [1.23, 1.4, 1.23, 2.23, 3.14], "largest_move_of_a_slab_atom_but_H_ang": 0.42, "bader_charge_e": -0.7, "atoms'_Hirshfeld_moments_muB": [0.3, 0.6, 0.3, 1.3, 1.7], "moment_of_the_cell_muB": 5.0, "highest_filled_and_lowest_empty_level_on_the_mesh_from_the_vacuum_eV": [-4.47, -4.15], "binding_within_the_cluster_lifted_off_and_frozen_eV": 11.45, "binding_of_that_frozen_cluster_to_the_slab_eV": 7.31, "distance_to_its_periodic_image_ang": 10.8, "atoms_from_its_middle_ang": ["Rh 1.68 -0.23 -0.62", "Rh 0.00 2.19 -0.44", "Rh -1.68 -0.23 -0.62", "Rh 0.00 -1.99 0.38", "Rh 0.00 0.27 1.29"], "nearest_slab_atoms_ang": ["Te 0.00 0.56 -2.27", "Te -3.70 0.70 -1.80", "Te 3.70 0.70 -1.80", "Te 1.78 -2.53 -1.73", "Te -1.78 -2.53 -1.73", "Te -1.80 3.67 -1.76", "Te 1.80 3.67 -1.76", "Mo -1.96 -0.49 -3.67", "Mo 1.96 -0.49 -3.67", "Mo 0.00 2.80 -3.68"]}}, "lone_adatom": {"binding_against_the_free_atom_eV": {"r²SCAN+rVV10": 3.06, "PBEsol": 3.93, "rev-vdW-DF2": 3.37}, "in_r²SCAN+rVV10": {"each_atom's_nearest_in_the_slab_ang": ["Te 2.49, Te 2.49, Te 2.49"], "heights_over_the_clean_slab's_highest_atom_but_H_ang": [1.2], "largest_move_of_a_slab_atom_but_H_ang": 0.2, "bader_charge_e": -0.24, "atoms'_Hirshfeld_moments_muB": [0.5], "moment_of_the_cell_muB": 1.0, "highest_filled_and_lowest_empty_level_on_the_mesh_from_the_vacuum_eV": [-4.8, -4.52]}}, "free_atom's_unpaired_electrons": {"r²SCAN+rVV10": 3.0, "PBEsol": 3.0, "rev-vdW-DF2": 3.0, "HSE06+D3(BJ)": 3.0}, "bulk_metal_cohesive_energy_eV": {"r²SCAN+rVV10": 5.79, "PBEsol": 6.68, "rev-vdW-DF2": 6.11}, "clean_slab_in_r²SCAN+rVV10": {"band_edges_from_the_vacuum_on_a_3x3_mesh_through_Gamma_eV": [-5.07, -3.9]}, "other_runs": "Those of the lone adatom, the clean slab and the other references are in this pair's record of two atoms, and each smaller cluster's in its own.", "notes_on_the_results": {"doubts": ["With 3 Rh a reacted structure lies lower in r²SCAN+rVV10, so the intact ones that the energies use are only metastable.", "The program questioned the state or energy of the flat cluster of 4 in HSE06+D3(BJ) (unconfirmed_state) and the heaped cluster of 4 in HSE06+D3(BJ) (unconfirmed_state)."]}, "run_times": ["relaxations with a learned potential, and not DFT, 5 runs (53 atoms): 1 to 12 s each on one shared H100.", "search for a cluster's structures on the learned potential PET-MAD-S v1.6.0 (53 atoms): 194 s on 8 vCPUs (AMD EPYC).", "search for a cluster's structures on the learned potential PET-OMat-S v1.0.0 (53 atoms): 200 s on 8 vCPUs (AMD EPYC).", "r²SCAN+rVV10 points of a first look at a cluster, in the DFT code, 9 runs (53 atoms): 178 to 1,340 s each on 8 vCPUs (AMD EPYC, AMD EPYC 9755, Intel Xeon).", "r²SCAN+rVV10 points of a first look at a cluster (first steps chosen on PET-MAD-S v1.6.0, corrected to them), in the DFT code, 5 runs (53 atoms): 280 to 716 s each on 8 vCPUs (AMD EPYC, AMD EPYC 9755, Intel Xeon).", "r²SCAN+rVV10 points of a first look at a cluster (first steps chosen on PET-OMat-S v1.0.0, corrected to them), in the DFT code, 9 runs (53 atoms): 215 to 480 s each on 8 vCPUs (AMD EPYC, AMD EPYC 9755, Intel Xeon).", "r²SCAN+rVV10 points that relax a cluster (first steps chosen on PET-OMat-S v1.0.0, corrected to them), in the DFT code, 3 runs (53 atoms): 153 to 377 s each on 8 vCPUs (AMD EPYC, AMD EPYC 9755).", "r²SCAN+rVV10 points that relax a cluster, in the DFT code, 2 runs (53 atoms): 322 to 605 s each on 8 vCPUs (AMD EPYC).", "r²SCAN+rVV10 points that relax a cluster (first steps chosen on PET-MAD-S v1.6.0, corrected to them), in the DFT code, 3 runs (53 atoms): 172 to 333 s each on 8 vCPUs (AMD EPYC).", "r²SCAN+rVV10 points that relax a cluster, with the search for lower states (first steps chosen on PET-OMat-S v1.0.0, corrected to them), in the DFT code (53 atoms): 680 s on 16 vCPUs (AMD EPYC).", "r²SCAN+rVV10 points that relax a cluster, with the search for lower states (first steps chosen on PET-MAD-S v1.6.0, corrected to them), in the DFT code (53 atoms): 1,466 s on 16 vCPUs (Intel Xeon).", "r²SCAN+rVV10 points that relax a cluster, with the search for lower states, in the DFT code (53 atoms): 1,234 s on 16 vCPUs (Intel Xeon).", "PBEsol points that relax a cluster, with the search for lower states (first steps chosen on PET-OMat-S v1.0.0, corrected to them), in the DFT code (53 atoms): 313 s on 16 vCPUs (AMD EPYC).", "rev-vdW-DF2 points that relax a cluster, with the search for lower states (first steps chosen on PET-OMat-S v1.0.0, corrected to them), in the DFT code (53 atoms): 549 s on 16 vCPUs (Intel Xeon).", "r²SCAN+rVV10 single points of a cluster lifted off its slab, with the search for lower states, in the DFT code, 2 runs (5 atoms): 884 to 1,445 s each on 8 vCPUs (Intel Xeon).", "PBEsol points that relax a cluster, with the search for lower states (first steps chosen on PET-MAD-S v1.6.0, corrected to them), in the DFT code (53 atoms): 306 s on 16 vCPUs (AMD EPYC).", "rev-vdW-DF2 points that relax a cluster, with the search for lower states (first steps chosen on PET-MAD-S v1.6.0, corrected to them), in the DFT code (53 atoms): 461 s on 16 vCPUs (AMD EPYC)."]}